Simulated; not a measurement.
{"formula": "Mg2Ir3Si", "space_group": "Cmmm", "property": "plasma frequency and Fermi velocity", "method": {"name": "r²SCAN", "program": "The DFT code and BoltzTraP2 26.3.1", "known_error": "In our tests on 28 metals, its plasma frequencies missed the measured ones by 13% in the median and were mostly too high, most of all in the magnets Fe and FeSn, at 1.7 and 2.6 times the measured."}, "notes": ["BoltzTraP2 interpolated the bands from 384 irreducible k-points. The sums over the Fermi surface are at 300 K, without spin–orbit coupling. The plasma frequency is Drude's, unscreened. All electrons are taken to have one mean free path λ, which isn't calculated. Correlations that make electrons heavier are left out."], "values": {"plasma_frequency_eV": 5.78, "rms_fermi_velocity_1e5_m_per_s": 10.1, "resistivity_times_mean_free_path_1e-16_ohm_m2": 15.1, "lowest_plasma_frequency_eV": 5.39, "highest_plasma_frequency_eV": 6.06, "resistivity_times_mean_free_path_along_best_axis_1e-16_ohm_m2": 13.6, "resistivity_times_mean_free_path_along_worst_axis_1e-16_ohm_m2": 17.8}, "structure": {"cell": {"a": 4.333, "b": 12.821, "c": 3}, "sites": [["Mg", "4i", 0, 0.3281, 0], ["Ir", "2c", 0.5, 0, 0.5], ["Ir", "4j", 0, 0.1522, 0.5], ["Si", "2a", 0, 0, 0]], "relaxed_in": "r²SCAN", "starting_structure": "a guess, made by putting other elements into another crystal's structure, and relaxing or resizing it with learned potentials"}, "ground_state": {"method": "r²SCAN", "program": "dft", "energy_above_hull_meV_per_atom": 0, "magnetic_order": "none"}, "notes_on_the_results": {"notes": ["The plasma frequency is 6.06 eV along c, 5.88 along a and 5.39 along b, with a root mean square of 5.78. On their own k-mesh, these sums have 0.18 states per eV and atom at the Fermi level.", "The resistivity times λ is 13.6 × 10⁻¹⁶ Ω m² along c, 14.4 along a and 17.8 along b, with a harmonic mean of 15.1."]}, "run_times": {"this_property": ["r²SCAN single point with band energies, 3 runs (6 atoms, 486 k-points): from 14 s (bands at 156 k-points) to 17 s (bands at 320 k-points) on 4 vCPUs (AMD EPYC), summing to 47 s.", "BoltzTraP2, band interpolation and Boltzmann transport, 2 runs (6 atoms, 4 bands): 9 s (156 irreducible k-points) and 11 s (384 irreducible k-points) on 4 vCPUs (AMD EPYC).", "Together these used 4.5 vCPU-minutes."]}}